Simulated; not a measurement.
{"material": "C2/c GdNbO₄(110) on R-3 TiNb₃O₆(11-20)", "family": "junctions of semiconductors and insulators", "design": {"substrate": "TiNb3O6", "film": "GdNbO4", "fit": 1}, "method": "One abrupt interface between two stoichiometric slabs in vacuum, at 0 K, with the film strained to the substrate. Indices are on the axes of each space group's standard setting. Each crystal was relaxed beforehand in r²SCAN+rVV10 in VASP. The learned potential PET-MAD ranked its faces and endings, and with D3 chose the arrangement, and but for magnetic metals and some other magnets set the film's thinning and inner displacements and each slab's far face, which DFT holds as they are. r²SCAN+rVV10 in our DFT code (PAW, 480 eV, dipole correction) relaxed up to 6 Å on each side of the interface, and the same atoms of each slab alone, for up to three pairs of endings. The values are those of the pair with the highest work of separation less the cost of its two cuts, which is the potential's less what the bare slabs gain in DFT. Band edges are those of the unstrained bulk crystals in HSE06, plus any spin–orbit shift from r²SCAN in VASP, lined up by the atoms' potentials in each slab's middle, and followed to the interface along any field there.", "check_against_measurements": {"summary": "The valence offsets were compared with published measurements on 103 pairs, whatever face was measured, and the conduction offsets on 40, many of them derived from measured gaps. They were 0.91 and 0.93 eV off (root mean square). Half of the valence offsets were within 0.38 eV, but 19 missed by over 1 eV, and the worst by 3.9 eV. Sorted afterwards, those with a face that is said to be made neutral by a partly filled plane, or with a warning of a field, did no better than predicting no change, and those with a gap of over 6 eV were about 1.2 eV off. The work and the dipole are unchecked. About a fifth of the library was added after this comparison: most of its magnets, ordered alloys and semimetals, every crystal of over 24 atoms, and those with Pr, Nd or a noble gas.", "properties": {"valence offset": {"bar": "missed, with a mean error in a change of 0.92 eV, against a bar of 0.35 and 1.76 for predicting no change", "least_change_taken_as_resolved": "0.95 eV"}, "conduction offset": {"bar": "missed, with a mean error in a change of 0.70 eV, against a bar of 0.35 and 1.42 for predicting no change", "least_change_taken_as_resolved": "0.95 eV"}}}, "known_limit": "Where our DFT code holds a lanthanide's 4f shell in the core, it uses pslibrary's PAW files with an added f projector. That projector was set by agreement with VASP, so a repeat in VASP isn't wholly independent.", "warnings": ["The 4f electrons of Gd are held in the core, as for a trivalent atom, by pslibrary's PAW files with an added f projector that was set by agreement with VASP.", "Nothing tests how far the two crystals would react in time, or whether this interface could be grown. Other faces, endings or oxygen contents can give very different values."], "caution": "Some of these results are doubtful; see the notes after them.", "substrate": {"formula": "TiNb3O6", "space_group": "R-3", "lattice_lengths_A": [7.904, 7.904, 14.392], "face": "(11-20)", "cells_in_the_ending": 1, "outer_planes_before_relaxing": "O, O at 0.3 Å, NbO at 1.1 Å, Nb₂O at 1.9 Å (the cut goes through a plane of NbO₃, and leaves it partly filled, with O)", "on_the_relaxed_bare_face": "each element's outermost atom lies at a depth of 0.0 Å for O, 0.9 Å for Nb and 2.7 Å for Ti", "hse06_gap_eV": 1.35, "r2scan_rvv10_gap_without_spin_orbit_coupling_eV": 0.72, "spin_orbit_coupling_included": true, "bare_ionisation_energy_eV": 5.55, "bare_electron_affinity_eV": 4.2}, "film": {"formula": "GdNbO4", "space_group": "C2/c", "lattice_lengths_A": [7.089, 11.015, 5.095], "face": "(110)", "cells_in_the_ending": 1, "outer_planes_before_relaxing": "GdO, O at 0.5 Å, O at 0.8 Å, NbO at 1.4 Å", "on_the_relaxed_bare_face": "each element's outermost atom lies at a depth of 0.0 Å for O, 0.4 Å for Gd and 1.2 Å for Nb", "note": "The lattice lengths are the unstrained crystal's, and the bare levels the strained film's.", "hse06_gap_eV": 5.19, "r2scan_rvv10_gap_without_spin_orbit_coupling_eV": 4.12, "spin_orbit_coupling_included": true, "bare_ionisation_energy_eV": 6.7, "bare_electron_affinity_eV": 1.51}, "fit": "2 cells of GdNbO₄(110) on 1 of TiNb₃O₆(11-20), with [1-10] along [1-10-1], in 65.7 Å² and 216 atoms; the film is strained by +4.4% and +1.0% in the plane and −1.8% along its normal", "values": {"valence_offset_eV": -1.74, "conduction_offset_eV": 2.1, "work_of_separation_J_per_m2": 0.94, "shortest_distance_across_A": 2.13, "interface_dipole_eV": -0.59, "alignment": "straddling (type I), with the lower conduction edge in TiNb₃O₆ and the higher valence edge in TiNb₃O₆"}, "standard_errors": {}, "definitions": {"valence_offset_eV": "The film's valence edge less the substrate's.", "conduction_offset_eV": "The film's conduction edge less the substrate's.", "work_of_separation_J_per_m2": "The energy to part the interface into two relaxed slabs, with the film still strained.", "shortest_distance_across_A": "The shortest distance between an atom of the substrate and one of the film.", "interface_dipole_eV": "How far joining raises the film's levels against the substrate's, from where a common vacuum level puts them."}, "search": ["the learned potential PET-MAD, with D3's dispersion, relaxed 32 placings, and has a work of separation of 1.10 J/m² for this one", "TiNb₃O₆ ends, before relaxing and in one cell of its face, in O, O at 0.3 Å, NbO at 1.1 Å, Nb₂O at 1.9 Å (the cut goes through a plane of NbO₃, and leaves it partly filled, with O)", "GdNbO₄ ends, before relaxing and in one cell of its face, in GdO, O at 0.5 Å, O at 0.8 Å, NbO at 1.4 Å", "the potential has no spin, and was given Y in place of Gd"], "other_endings": [], "bonding": "shortest distance across 2.13 Å (O–Nb, the film's atom first); contacts within 1.17 times their covalent radii and 0.7 Å of both atoms' shortest: O–Nb 3.0 per nm² at 2.13–2.31 Å, Gd–O 4.6 per nm² at 2.42–2.52 Å", "structure": {"cell_A": [[6.621, 0.0, 0.0], [-2.814, 9.919, 0.0], [0.0, 0.0, 57.6]], "symbols": "O O Nb O Nb O Nb O O Ti Ti O O Nb O Nb O O O Nb Nb O O O Nb O Nb O O Ti Ti O O Nb O Nb O O O Nb Nb O O O Nb O Nb O O Ti Ti O O Nb O Nb O O O Nb Nb O O O Nb O Nb O O Ti Ti O O Nb O Nb O O O Nb Nb O O O Nb O Nb O O Ti Ti O O Nb O Nb O O O Nb Nb O O O Nb O Nb O O Ti Ti O O Nb O Nb O Nb O O Gd O O O Nb O O Nb O O O Gd Gd O O O Nb O O Nb O O O Gd Gd O O O Nb O O Nb O O O Gd Gd O O O Nb O O Nb O O O Gd Gd O O O Nb O O Nb O O O Gd Gd O O O Nb O O Nb O O O Gd Gd O O O Nb O O Nb O O O Gd Gd O O O Nb O O Nb O O O Gd", "substrate_atoms": 120, "positions_from_the_learned_potential_A": [[2.51, 0.91, 7.08], [1.62, 8.69, 7.35], [-0.18, 9.09, 7.96], [5.28, 1.69, 8.25], [3.21, 1.74, 8.67], [-2.18, 9.15, 8.72], [2.32, 9.61, 8.89], [-0.49, 7.22, 9.04], [1.32, 2.23, 9.34], [4.43, 7.4, 9.88], [-0.49, 2.44, 9.81], [2.55, 7.8, 9.93], [4.14, 2.78, 10.3], [1.52, 0.35, 10.32], [6.0, 0.8, 10.69], [0.63, 8.17, 10.56], [4.38, 5.82, 10.88], [-1.42, 8.4, 11.27], [-0.23, 3.73, 11.19], [3.98, 0.87, 11.3], [4.49, 4.09, 11.99], [2.09, 1.29, 12.03], [0.54, 6.53, 12.09], [1.3, 9.05, 12.36], [-1.51, 6.7, 12.7], [2.55, 4.13, 12.68], [0.43, 4.65, 12.92], [4.38, 2.22, 13.02], [3.19, 7.09, 13.27], [2.36, 2.25, 13.62], [1.44, 7.67, 13.62], [0.61, 2.82, 13.97], [-0.58, 7.71, 14.22], [3.38, 5.27, 14.31], [1.25, 5.79, 14.55], [5.33, 3.22, 14.57], [2.5, 0.84, 14.85], [3.27, 3.38, 15.15], [1.72, 8.64, 15.2], [-0.7, 5.84, 15.25], [-0.21, 9.04, 15.94], [3.99, 6.24, 15.99], [5.25, 1.58, 16.04], [-0.6, 4.12, 16.34], [3.2, 1.74, 16.63], [-2.16, 9.09, 16.64], [2.33, 9.61, 16.88], [-0.33, 7.17, 16.97], [1.29, 2.13, 17.22], [4.27, 7.21, 17.57], [-0.46, 2.71, 17.57], [2.52, 7.78, 17.92], [4.14, 2.75, 18.17], [1.47, 0.31, 18.26], [5.96, 0.83, 18.5], [0.61, 8.18, 18.52], [4.4, 5.8, 18.8], [-1.44, 8.34, 19.1], [-0.18, 3.68, 19.15], [4.02, 0.88, 19.21], [4.51, 4.08, 19.89], [2.08, 1.28, 19.94], [0.53, 6.54, 19.99], [1.31, 9.08, 20.29], [-1.52, 6.7, 20.58], [2.56, 4.13, 20.59], [0.43, 4.65, 20.84], [4.39, 2.21, 20.93], [3.19, 7.09, 21.17], [2.36, 2.25, 21.52], [1.44, 7.67, 21.52], [0.61, 2.82, 21.87], [-0.58, 7.71, 22.12], [3.38, 5.27, 22.21], [1.25, 5.79, 22.46], [5.33, 3.22, 22.47], [2.5, 0.84, 22.76], [3.27, 3.38, 23.05], [1.72, 8.64, 23.1], [-0.7, 5.84, 23.16], [-0.21, 9.04, 23.84], [3.99, 6.24, 23.9], [5.25, 1.58, 23.95], [-0.6, 4.12, 24.24], [3.2, 1.74, 24.53], [-2.16, 9.09, 24.54], [2.33, 9.61, 24.79], [-0.33, 7.17, 24.88], [1.29, 2.13, 25.13], [4.27, 7.21, 25.48], [-0.46, 2.71, 25.48], [2.53, 7.8, 25.83], [4.14, 2.74, 26.08], [1.47, 0.32, 26.18], [5.97, 0.82, 26.42], [0.6, 8.19, 26.39], [4.44, 5.78, 26.68], [-1.45, 8.35, 27.0], [-0.18, 3.61, 27.09], [4.02, 0.88, 27.13], [4.55, 4.06, 27.81], [2.11, 1.26, 27.93], [0.54, 6.46, 27.78], [1.33, 9.08, 28.21], [-1.53, 6.71, 28.45], [2.52, 4.11, 28.39], [0.38, 4.59, 28.79], [4.37, 2.15, 28.9], [3.18, 7.14, 29.04], [2.4, 2.5, 29.33], [1.3, 7.49, 29.16], [0.61, 2.73, 29.87], [-0.44, 7.73, 29.98], [3.39, 5.31, 30.04], [1.29, 5.74, 30.32], [5.34, 3.12, 30.55], [3.25, 3.43, 30.96], [-0.68, 5.88, 31.02], [4.06, 6.14, 31.65], [-0.82, 4.19, 32.08], [-0.89, 7.12, 50.03], [-1.95, 9.12, 50.52], [1.28, 6.84, 50.16], [1.53, 9.82, 49.61], [2.29, 5.51, 49.36], [3.9, 6.43, 48.96], [-0.58, 8.32, 48.3], [1.12, 9.12, 47.97], [3.55, 9.76, 47.69], [2.01, 7.63, 47.2], [3.83, 0.71, 46.88], [4.3, 7.63, 46.86], [1.05, 6.13, 45.7], [-0.32, 8.22, 45.68], [3.43, 6.21, 45.28], [3.75, 8.94, 44.96], [-0.47, 9.61, 44.47], [4.09, 0.32, 44.2], [1.44, 7.27, 43.72], [3.17, 7.91, 43.45], [-1.04, 8.58, 42.95], [3.99, 6.34, 42.65], [3.06, 9.31, 42.24], [-0.24, 6.43, 42.21], [-1.66, 9.84, 41.02], [1.66, 6.95, 40.98], [3.55, 0.01, 40.58], [-0.86, 7.69, 40.27], [1.55, 8.36, 39.77], [3.29, 8.99, 39.5], [3.45, 6.02, 39.02], [-1.43, 6.66, 38.75], [0.98, 7.33, 38.26], [4.11, 0.13, 37.96], [-1.57, 8.04, 37.49], [6.52, 0.26, 37.5], [0.43, 8.66, 36.36], [3.69, 5.68, 36.44], [2.75, 8.61, 36.08], [0.98, 6.45, 35.76], [3.72, 7.19, 35.35], [-1.21, 7.93, 34.87], [0.96, 9.75, 34.12], [5.44, 0.66, 33.69], [2.85, 6.4, 33.93], [3.56, 9.07, 33.18], [0.12, 6.9, 32.73], [-0.88, 9.09, 33.09], [3.82, 2.16, 50.03], [2.77, 4.16, 50.52], [6.0, 1.88, 50.16], [-0.37, 4.87, 49.61], [0.38, 0.55, 49.36], [2.0, 1.47, 48.96], [4.13, 3.36, 48.3], [-0.79, 4.16, 47.97], [1.65, 4.8, 47.69], [0.1, 2.67, 47.2], [-0.89, 5.67, 46.88], [2.4, 2.67, 46.86], [5.77, 1.17, 45.7], [4.39, 3.26, 45.68], [1.53, 1.26, 45.28], [1.84, 3.98, 44.96], [4.25, 4.65, 44.47], [-0.63, 5.28, 44.2], [-0.47, 2.31, 43.72], [1.27, 2.95, 43.45], [3.68, 3.62, 42.95], [2.09, 1.38, 42.65], [1.16, 4.35, 42.24], [4.48, 1.47, 42.21], [3.06, 4.88, 41.02], [-0.24, 1.99, 40.98], [-1.17, 4.97, 40.58], [3.86, 2.73, 40.27], [-0.35, 3.41, 39.77], [1.39, 4.04, 39.5], [1.55, 1.06, 39.02], [3.29, 1.7, 38.75], [5.69, 2.37, 38.26], [-0.61, 5.09, 37.96], [3.16, 3.08, 37.54], [1.76, 5.17, 37.56], [5.1, 3.62, 36.36], [1.83, 0.74, 36.23], [0.82, 3.63, 36.05], [5.92, 1.52, 35.36], [1.69, 2.22, 35.07], [3.47, 2.84, 34.79], [-1.19, 5.0, 34.55], [0.54, 5.65, 34.14], [1.22, 1.29, 33.49], [1.49, 4.18, 33.53], [5.12, 1.63, 32.11], [3.67, 4.42, 33.22]], "relaxed_positions_A": [[2.51, 0.91, 7.08], [1.62, 8.69, 7.35], [-0.18, 9.09, 7.96], [5.28, 1.69, 8.25], [3.21, 1.74, 8.67], [-2.18, 9.15, 8.72], [2.32, 9.61, 8.89], [-0.49, 7.22, 9.04], [1.32, 2.23, 9.34], [4.43, 7.4, 9.88], [-0.49, 2.44, 9.81], [2.55, 7.8, 9.93], [4.14, 2.78, 10.3], [1.52, 0.35, 10.32], [6.0, 0.8, 10.69], [0.63, 8.17, 10.56], [4.38, 5.82, 10.88], [-1.42, 8.4, 11.27], [-0.23, 3.73, 11.19], [3.98, 0.87, 11.3], [4.49, 4.09, 11.99], [2.09, 1.29, 12.03], [0.54, 6.53, 12.09], [1.3, 9.05, 12.36], [-1.51, 6.7, 12.7], [2.55, 4.13, 12.68], [0.43, 4.65, 12.92], [4.38, 2.22, 13.02], [3.19, 7.09, 13.27], [2.36, 2.25, 13.62], [1.44, 7.67, 13.62], [0.61, 2.82, 13.97], [-0.58, 7.71, 14.22], [3.38, 5.27, 14.31], [1.25, 5.79, 14.55], [5.33, 3.22, 14.57], [2.5, 0.84, 14.85], [3.27, 3.38, 15.15], [1.72, 8.64, 15.2], [-0.7, 5.84, 15.25], [-0.21, 9.04, 15.94], [3.99, 6.24, 15.99], [5.25, 1.58, 16.04], [-0.6, 4.12, 16.34], [3.2, 1.74, 16.63], [-2.16, 9.09, 16.64], [2.33, 9.61, 16.88], [-0.33, 7.17, 16.97], [1.29, 2.13, 17.22], [4.27, 7.21, 17.57], [-0.46, 2.71, 17.57], [2.52, 7.78, 17.92], [4.14, 2.75, 18.17], [1.47, 0.31, 18.26], [5.96, 0.83, 18.5], [0.61, 8.18, 18.52], [4.4, 5.8, 18.8], [-1.44, 8.34, 19.1], [-0.18, 3.68, 19.15], [4.02, 0.88, 19.21], [4.51, 4.08, 19.89], [2.08, 1.28, 19.94], [0.53, 6.54, 19.99], [1.31, 9.08, 20.29], [-1.52, 6.7, 20.58], [2.56, 4.13, 20.59], [0.43, 4.65, 20.84], [4.39, 2.21, 20.93], [3.19, 7.09, 21.17], [2.36, 2.25, 21.52], [1.44, 7.67, 21.52], [0.61, 2.82, 21.87], [-0.58, 7.71, 22.12], [3.38, 5.27, 22.21], [1.25, 5.79, 22.46], [5.33, 3.22, 22.47], [2.5, 0.84, 22.76], [3.27, 3.38, 23.05], [1.72, 8.64, 23.1], [-0.7, 5.84, 23.16], [-0.21, 9.04, 23.84], [3.99, 6.24, 23.9], [5.25, 1.58, 23.95], [-0.6, 4.12, 24.24], [3.2, 1.74, 24.53], [-2.16, 9.09, 24.54], [2.33, 9.61, 24.79], [-0.33, 7.17, 24.88], [1.29, 2.13, 25.13], [4.27, 7.21, 25.48], [-0.46, 2.71, 25.48], [2.52, 7.79, 25.82], [4.14, 2.75, 26.07], [1.47, 0.32, 26.18], [5.96, 0.83, 26.41], [0.6, 8.19, 26.4], [4.44, 5.79, 26.68], [-1.44, 8.36, 26.99], [-0.16, 3.63, 27.07], [4.01, 0.88, 27.13], [4.56, 4.06, 27.78], [2.1, 1.25, 27.91], [0.58, 6.5, 27.82], [1.32, 9.09, 28.2], [-1.5, 6.72, 28.46], [2.52, 4.1, 28.39], [0.41, 4.6, 28.77], [4.35, 2.18, 28.87], [3.21, 7.16, 29.04], [2.38, 2.5, 29.33], [1.34, 7.52, 29.21], [0.6, 2.75, 29.84], [-0.41, 7.75, 29.99], [3.42, 5.33, 30.03], [1.31, 5.78, 30.29], [5.34, 3.16, 30.52], [3.24, 3.42, 30.9], [-0.68, 5.86, 31.02], [4.06, 6.12, 31.67], [-0.8, 4.18, 32.09], [-0.96, 7.07, 50.12], [-2.01, 9.07, 50.62], [1.22, 6.8, 50.25], [1.47, 9.78, 49.7], [2.23, 5.46, 49.46], [3.84, 6.38, 49.06], [-0.65, 8.28, 48.39], [1.06, 9.07, 48.07], [3.49, 9.72, 47.79], [1.94, 7.58, 47.29], [3.77, 0.67, 46.98], [4.24, 7.59, 46.96], [0.99, 6.09, 45.8], [-0.39, 8.18, 45.77], [3.37, 6.17, 45.37], [3.68, 8.89, 45.06], [-0.53, 9.57, 44.56], [4.03, 0.28, 44.29], [1.37, 7.22, 43.81], [3.11, 7.86, 43.54], [-1.1, 8.54, 43.05], [3.93, 6.3, 42.75], [3.0, 9.27, 42.33], [-0.3, 6.38, 42.3], [-1.72, 9.8, 41.11], [1.6, 6.91, 41.07], [3.48, -0.04, 40.67], [-0.92, 7.64, 40.36], [1.49, 8.32, 39.87], [3.23, 8.95, 39.6], [3.39, 5.97, 39.11], [-1.5, 6.61, 38.85], [0.91, 7.29, 38.35], [4.04, 0.09, 38.05], [-1.65, 7.98, 37.58], [6.45, 0.21, 37.57], [0.35, 8.62, 36.41], [3.65, 5.63, 36.5], [2.68, 8.55, 36.12], [0.94, 6.41, 35.79], [3.61, 7.11, 35.38], [-1.32, 7.87, 34.9], [0.85, 9.71, 34.19], [5.32, 0.65, 33.77], [2.78, 6.32, 33.95], [3.42, 9.07, 33.19], [0.08, 6.82, 32.76], [-0.99, 9.0, 33.1], [3.76, 2.11, 50.12], [2.7, 4.11, 50.62], [5.94, 1.84, 50.25], [-0.43, 4.82, 49.7], [0.32, 0.5, 49.46], [1.94, 1.42, 49.06], [4.07, 3.32, 48.39], [-0.85, 4.11, 48.07], [1.59, 4.76, 47.79], [0.04, 2.62, 47.29], [-0.95, 5.63, 46.98], [2.34, 2.63, 46.96], [5.71, 1.13, 45.8], [4.33, 3.22, 45.77], [1.47, 1.21, 45.37], [1.78, 3.93, 45.06], [4.19, 4.61, 44.56], [-0.69, 5.24, 44.29], [-0.53, 2.26, 43.81], [1.2, 2.9, 43.54], [3.61, 3.58, 43.05], [2.03, 1.34, 42.75], [1.1, 4.31, 42.33], [4.42, 1.42, 42.3], [3.0, 4.84, 41.11], [-0.31, 1.95, 41.07], [-1.23, 4.92, 40.67], [3.8, 2.68, 40.36], [-0.41, 3.36, 39.87], [1.33, 3.99, 39.6], [1.49, 1.01, 39.11], [3.22, 1.65, 38.85], [5.63, 2.33, 38.35], [-0.67, 5.05, 38.05], [3.08, 3.02, 37.62], [1.69, 5.12, 37.63], [5.04, 3.57, 36.43], [1.77, 0.7, 36.3], [0.76, 3.59, 36.1], [5.84, 1.47, 35.46], [1.62, 2.17, 35.14], [3.4, 2.76, 34.86], [-1.25, 4.95, 34.58], [0.49, 5.57, 34.17], [1.12, 1.25, 33.57], [1.44, 4.1, 33.59], [4.97, 1.7, 32.28], [3.66, 4.31, 33.22]], "largest_force_eV_per_A": 0.055}, "notes_on_the_results": {"warnings": ["TiNb₃O₆'s bare levels, and so the dipole, are those of its partly filled plane, and may be far from a real surface's. So may the line-up, where the crystals hardly bond."]}, "run_times": ["structure search with the learned potential PET-MAD and D3 (216 atoms): 386 s on 16 vCPUs (AMD EPYC).", "r²SCAN+rVV10 potentials and edges of a bulk crystal in our DFT code (20 atoms): 7 s on 16 vCPUs (AMD EPYC).", "HSE06 band edges of a bulk crystal in our DFT code (20 atoms): 40 s on 60 vCPUs (AMD EPYC).", "r²SCAN+rVV10 potentials and edges of a bulk crystal in our DFT code (12 atoms): 18 s on 16 vCPUs (AMD EPYC).", "HSE06 band edges of a bulk crystal in our DFT code (12 atoms): 48 s on 16 vCPUs (AMD EPYC).", "r²SCAN+rVV10 relaxation of a slab in our DFT code, 4 runs (96 to 216 atoms): 561 to 6,510 s each on 16 vCPUs (Intel Xeon).", "r²SCAN+rVV10 single point of a slab in our DFT code, 2 runs (96 to 216 atoms): 144 to 3,228 s each on 16 vCPUs (Intel Xeon).", "r²SCAN+rVV10 relaxation of a slab in our DFT code (120 atoms): 295 s on 16 vCPUs (Intel Xeon).", "r²SCAN+rVV10 single point of a slab in our DFT code (120 atoms): 84 s on 16 vCPUs (Intel Xeon)."]}